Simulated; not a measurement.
{"material": "C2/c SrSiO₃(10-1) on P6₃mc CdS(11-20)", "family": "junctions of semiconductors and insulators", "design": {"substrate": "CdS", "film": "SrSiO3", "fit": 1}, "method": "One abrupt interface between two stoichiometric slabs in vacuum, at 0 K, with the film strained to the substrate. Indices are on the axes of each space group's standard setting. Each crystal was relaxed beforehand in r²SCAN+rVV10 in VASP. The learned potential PET-MAD ranked its faces and endings, and with D3 chose the arrangement, and but for magnetic metals and some other magnets set the film's thinning and inner displacements and each slab's far face, which DFT holds as they are. r²SCAN+rVV10 in our DFT code (PAW, 480 eV, dipole correction) relaxed up to 6 Å on each side of the interface, and the same atoms of each slab alone, for up to three pairs of endings. The values are those of the pair with the highest work of separation less the cost of its two cuts, which is the potential's less what the bare slabs gain in DFT. Band edges are those of the unstrained bulk crystals in HSE06, plus any spin–orbit shift from r²SCAN in VASP, lined up by the atoms' potentials in each slab's middle, and followed to the interface along any field there.", "check_against_measurements": {"summary": "The valence offsets were compared with published measurements on 103 pairs, whatever face was measured, and the conduction offsets on 40, many of them derived from measured gaps. They were 0.91 and 0.93 eV off (root mean square). Half of the valence offsets were within 0.38 eV, but 19 missed by over 1 eV, and the worst by 3.9 eV. Sorted afterwards, those with a face that is said to be made neutral by a partly filled plane, or with a warning of a field, did no better than predicting no change, and those with a gap of over 6 eV were about 1.2 eV off. The work and the dipole are unchecked. About a fifth of the library was added after this comparison: most of its magnets, ordered alloys and semimetals, every crystal of over 24 atoms, and those with Pr, Nd or a noble gas.", "properties": {"valence offset": {"bar": "missed, with a mean error in a change of 0.92 eV, against a bar of 0.35 and 1.76 for predicting no change", "least_change_taken_as_resolved": "0.95 eV"}, "conduction offset": {"bar": "missed, with a mean error in a change of 0.70 eV, against a bar of 0.35 and 1.42 for predicting no change", "least_change_taken_as_resolved": "0.95 eV"}}}, "warnings": ["Only those faces of SrSiO₃ that have small cells were tried, so it may have one of lower energy.", "Nothing tests how far the two crystals would react in time, or whether this interface could be grown. Other faces, endings or oxygen contents can give very different values."], "substrate": {"formula": "CdS", "space_group": "P6_3mc", "lattice_lengths_A": [4.149, 4.149, 6.761], "face": "(11-20)", "cells_in_the_ending": 1, "outer_planes_before_relaxing": "Cd₂S₂, Cd₂S₂ at 2.1 Å", "on_the_relaxed_bare_face": "each element's outermost atom lies at a depth of 0.0 Å for S and 0.6 Å for Cd", "hse06_gap_eV": 2.19, "r2scan_rvv10_gap_without_spin_orbit_coupling_eV": 1.59, "spin_orbit_coupling_included": true, "bare_ionisation_energy_eV": 6.67, "bare_electron_affinity_eV": 4.48}, "film": {"formula": "SrSiO3", "space_group": "C2/c", "lattice_lengths_A": [12.29, 7.119, 10.878], "face": "(10-1)", "cells_in_the_ending": 1, "outer_planes_before_relaxing": "O₂, Sr₂ at 1.0 Å, Si₂O₂ at 1.5 Å, O₄ at 1.7 Å", "on_the_relaxed_bare_face": "each element's outermost atom lies at a depth of 0.0 Å for O, 1.0 Å for Sr and 1.2 Å for Si", "note": "The lattice lengths are the unstrained crystal's, and the bare levels the strained film's.", "hse06_gap_eV": 6.46, "r2scan_rvv10_gap_without_spin_orbit_coupling_eV": 5.24, "spin_orbit_coupling_included": true, "bare_ionisation_energy_eV": 7.93, "bare_electron_affinity_eV": 1.47}, "fit": "1 cell of SrSiO₃(10-1) on 2 of CdS(11-20), with [010] along [1-100], in 97.2 Å² and 192 atoms; the film is strained by +3.3% and +0.9% in the plane and −1.0% along its normal", "values": {"valence_offset_eV": -2.12, "conduction_offset_eV": 2.15, "work_of_separation_J_per_m2": 0.6, "shortest_distance_across_A": 2.2, "interface_dipole_eV": -0.86, "alignment": "straddling (type I), with the lower conduction edge in CdS and the higher valence edge in CdS"}, "standard_errors": {}, "definitions": {"valence_offset_eV": "The film's valence edge less the substrate's.", "conduction_offset_eV": "The film's conduction edge less the substrate's.", "work_of_separation_J_per_m2": "The energy to part the interface into two relaxed slabs, with the film still strained.", "shortest_distance_across_A": "The shortest distance between an atom of the substrate and one of the film.", "interface_dipole_eV": "How far joining raises the film's levels against the substrate's, from where a common vacuum level puts them."}, "search": ["the learned potential PET-MAD, with D3's dispersion, relaxed 32 placings, and has a work of separation of 0.61 J/m² for this one", "CdS ends, before relaxing and in one cell of its face, in Cd₂S₂, Cd₂S₂ at 2.1 Å", "SrSiO₃ ends, before relaxing and in one cell of its face, in O₂, Sr₂ at 1.0 Å, Si₂O₂ at 1.5 Å, O₄ at 1.7 Å"], "other_endings": [], "bonding": "shortest distance across 2.20 Å (O–Cd, the film's atom first); contacts within 1.17 times their covalent radii and 0.7 Å of both atoms' shortest: O–Cd 2.1 per nm² at 2.20–2.22 Å, Sr–S 2.1 per nm² at 3.00 Å", "structure": {"cell_A": [[0.0, 7.187, 0.0], [-13.522, 0.0, 0.0], [0.0, 0.0, 51.2]], "symbols": "Cd Cd S S Cd Cd S S Cd Cd S S Cd Cd S S Cd Cd S S Cd Cd S S Cd Cd S S Cd Cd S S Cd Cd S S Cd Cd S S Cd Cd S S Cd Cd S S Cd Cd S S Cd Cd S S Cd Cd S S Cd Cd S S Cd Cd S S Cd Cd S S O O Sr Sr Si Si O O O O O O Sr Sr Si Si O O O O O O O O Si Si Sr Sr O O O O Sr Sr Si Si O O O O O O Sr Sr Si Si O O O O O O O O Si Si Sr Sr O O O O Sr Sr Si Si O O O O O O Sr Sr Si Si O O O O O O O O Si Si Sr Sr O O O O Sr Sr Si Si O O O O O O Sr Sr Si Si O O O O O O O O Si Si Sr Sr O O", "substrate_atoms": 72, "positions_from_the_learned_potential_A": [[-7.09, 4.38, 7.47], [-3.71, 2.8, 7.47], [-2.64, 4.92, 6.86], [-6.02, 2.27, 6.86], [-6.77, 1.17, 8.98], [-3.39, 6.02, 8.98], [-2.57, 1.24, 9.08], [-5.96, 5.95, 9.08], [-6.78, 4.77, 11.17], [-3.4, 2.42, 11.17], [-2.57, 4.81, 11.1], [-5.95, 2.37, 11.1], [-6.76, 1.2, 13.2], [-3.38, 5.99, 13.2], [-2.54, 1.2, 13.2], [-5.92, 5.99, 13.2], [-6.76, 4.79, 15.27], [-3.38, 2.4, 15.27], [-2.54, 4.79, 15.27], [-5.92, 2.4, 15.27], [-6.76, 1.2, 17.35], [-3.38, 5.99, 17.35], [-2.54, 1.2, 17.35], [-5.92, 5.99, 17.35], [-6.74, 4.75, 19.38], [-3.38, 2.32, 19.47], [-2.56, 4.73, 19.4], [-5.93, 2.35, 19.45], [-6.77, 1.14, 21.55], [-3.33, 5.8, 21.6], [-2.57, 1.05, 21.5], [-5.88, 5.96, 21.44], [-7.03, 4.42, 23.03], [-3.45, 2.23, 23.59], [-2.61, 4.6, 23.66], [-6.0, 2.28, 23.69], [-0.33, 4.38, 7.47], [-10.47, 2.8, 7.47], [-9.4, 4.92, 6.86], [-12.78, 2.27, 6.86], [-0.01, 1.17, 8.98], [-10.15, 6.02, 8.98], [-9.33, 1.24, 9.08], [-12.72, 5.95, 9.08], [-0.02, 4.77, 11.17], [-10.16, 2.42, 11.17], [-9.33, 4.81, 11.1], [-12.71, 2.37, 11.1], [-13.52, 1.2, 13.2], [-10.14, 5.99, 13.2], [-9.3, 1.2, 13.2], [-12.68, 5.99, 13.2], [-13.52, 4.79, 15.27], [-10.14, 2.4, 15.27], [-9.3, 4.79, 15.27], [-12.68, 2.4, 15.27], [-13.52, 1.2, 17.35], [-10.14, 5.99, 17.35], [-9.3, 1.2, 17.35], [-12.68, 5.99, 17.35], [-0.03, 4.74, 19.35], [-10.14, 2.43, 19.4], [-9.29, 4.82, 19.4], [-12.69, 2.35, 19.44], [-0.03, 1.1, 21.51], [-10.09, 6.08, 21.48], [-9.31, 1.32, 21.5], [-12.66, 5.92, 21.42], [-0.31, 4.36, 22.95], [-10.21, 2.78, 23.38], [-9.29, 5.11, 23.6], [-12.69, 2.26, 23.58], [-10.22, 6.11, 44.34], [-3.45, 4.45, 44.34], [-5.41, 5.49, 43.37], [-12.17, 5.07, 43.37], [-9.38, 6.69, 43.15], [-2.61, 3.87, 43.15], [-2.68, 2.2, 42.96], [-9.44, 1.17, 42.96], [-11.53, 2.94, 42.73], [-4.77, 0.43, 42.73], [-7.82, 6.35, 42.84], [-1.06, 4.21, 42.84], [-0.23, 1.83, 41.86], [-6.99, 1.54, 41.86], [-3.56, 1.17, 42.0], [-10.32, 2.2, 42.0], [-3.46, 4.45, 41.78], [-10.22, 6.11, 41.78], [-6.03, 4.1, 41.26], [-12.79, 6.45, 41.26], [-2.43, 0.39, 41.16], [-9.19, 2.97, 41.15], [-11.14, 1.25, 40.89], [-4.38, 2.12, 40.89], [-4.54, 3.76, 40.72], [-11.31, 6.79, 40.72], [-8.25, 5.12, 40.46], [-1.49, 5.44, 40.46], [-0.71, 2.84, 39.79], [-7.47, 0.51, 39.8], [-4.01, 4.1, 39.26], [-10.77, 6.45, 39.27], [-9.8, 1.77, 38.72], [-3.03, 1.6, 38.71], [-13.51, 3.19, 38.41], [-6.75, 0.19, 38.41], [-6.86, 5.71, 38.22], [-0.12, 4.84, 38.23], [-2.06, 6.59, 38.1], [-8.82, 3.95, 38.09], [-12.0, 2.83, 38.04], [-5.25, 0.6, 38.04], [-4.34, 5.28, 37.21], [-11.1, 5.28, 37.21], [-7.72, 4.7, 37.21], [-0.96, 5.86, 37.21], [-7.73, 0.83, 37.22], [-0.95, 2.54, 37.19], [-10.2, 0.54, 36.36], [-3.43, 2.78, 36.37], [-6.61, 3.97, 36.32], [-13.37, 6.6, 36.33], [-1.82, 4.84, 36.19], [-8.56, 5.71, 36.18], [-8.69, 0.18, 36.0], [-1.93, 3.19, 36.0], [-12.4, 1.61, 35.7], [-5.66, 1.77, 35.7], [-4.76, 6.41, 35.08], [-11.5, 4.1, 35.1], [-7.94, 0.55, 34.63], [-1.2, 2.86, 34.61], [-0.3, 5.36, 34.01], [-7.05, 5.2, 34.01], [-4.02, 6.78, 33.71], [-10.78, 3.78, 33.71], [-10.89, 2.12, 33.52], [-4.15, 1.25, 33.53], [-6.09, 3.0, 33.39], [-12.85, 0.36, 33.39], [-2.5, 6.42, 33.34], [-9.27, 4.19, 33.34], [-8.37, 1.69, 32.51], [-1.61, 1.69, 32.5], [-11.74, 1.1, 32.5], [-4.99, 2.27, 32.51], [-11.76, 4.42, 32.52], [-4.97, 6.13, 32.49], [-0.71, 4.14, 31.66], [-7.46, 6.37, 31.67], [-10.64, 0.37, 31.61], [-3.88, 3.01, 31.63], [-5.84, 1.25, 31.49], [-12.59, 2.12, 31.48], [-12.71, 3.78, 31.3], [-5.95, 6.78, 31.3], [-2.91, 5.21, 30.99], [-9.66, 5.35, 31.0], [-8.7, 2.83, 30.44], [-1.99, 0.6, 30.37], [-11.98, 4.13, 29.93], [-5.24, 6.45, 29.91], [-4.43, 1.86, 29.25], [-11.22, 1.5, 29.28], [-8.14, 3.18, 28.99], [-1.41, 0.21, 28.94], [-1.61, 5.75, 28.82], [-8.33, 4.82, 28.83], [-10.26, 6.56, 28.53], [-3.53, 4.01, 28.48], [-6.65, 2.86, 28.45], [-13.43, 0.5, 28.44], [-12.49, 5.15, 27.88], [-5.74, 5.41, 27.85], [-2.39, 4.8, 27.67], [-9.14, 5.76, 27.7], [-2.43, 0.9, 27.82], [-9.21, 2.47, 27.93], [-4.92, 0.6, 26.95], [-11.69, 2.76, 27.05], [-1.15, 4.07, 26.98], [-7.92, 6.48, 26.96], [-10.02, 4.7, 26.77], [-3.22, 5.85, 26.69], [-3.39, 0.31, 26.55], [-10.16, 3.05, 26.66], [-7.27, 1.43, 26.26], [-0.47, 1.95, 26.26], [-2.71, 1.0, 25.28], [-9.46, 2.36, 25.41]], "relaxed_positions_A": [[-7.09, 4.38, 7.47], [-3.71, 2.8, 7.47], [-2.64, 4.92, 6.86], [-6.02, 2.27, 6.86], [-6.77, 1.17, 8.98], [-3.39, 6.02, 8.98], [-2.57, 1.24, 9.08], [-5.96, 5.95, 9.08], [-6.78, 4.77, 11.17], [-3.4, 2.42, 11.17], [-2.57, 4.81, 11.1], [-5.95, 2.37, 11.1], [-6.76, 1.2, 13.2], [-3.38, 5.99, 13.2], [-2.54, 1.2, 13.2], [-5.92, 5.99, 13.2], [-6.76, 4.79, 15.27], [-3.38, 2.4, 15.27], [-2.54, 4.79, 15.27], [-5.92, 2.4, 15.27], [-6.76, 1.2, 17.35], [-3.38, 5.99, 17.35], [-2.54, 1.2, 17.35], [-5.92, 5.99, 17.35], [-6.74, 4.76, 19.38], [-3.38, 2.33, 19.46], [-2.56, 4.73, 19.41], [-5.93, 2.36, 19.46], [-6.77, 1.15, 21.55], [-3.33, 5.8, 21.59], [-2.58, 1.06, 21.51], [-5.89, 5.96, 21.46], [-7.06, 4.43, 23.03], [-3.45, 2.24, 23.59], [-2.62, 4.62, 23.68], [-6.0, 2.29, 23.7], [-0.33, 4.38, 7.47], [-10.47, 2.8, 7.47], [-9.4, 4.92, 6.86], [-12.78, 2.27, 6.86], [-0.01, 1.17, 8.98], [-10.15, 6.02, 8.98], [-9.33, 1.24, 9.08], [-12.72, 5.95, 9.08], [-0.02, 4.77, 11.17], [-10.16, 2.42, 11.17], [-9.33, 4.81, 11.1], [-12.71, 2.37, 11.1], [-13.52, 1.2, 13.2], [-10.14, 5.99, 13.2], [-9.3, 1.2, 13.2], [-12.68, 5.99, 13.2], [-13.52, 4.79, 15.27], [-10.14, 2.4, 15.27], [-9.3, 4.79, 15.27], [-12.68, 2.4, 15.27], [-13.52, 1.2, 17.35], [-10.14, 5.99, 17.35], [-9.3, 1.2, 17.35], [-12.68, 5.99, 17.35], [-0.02, 4.74, 19.35], [-10.14, 2.43, 19.39], [-9.29, 4.82, 19.41], [-12.69, 2.35, 19.44], [-0.04, 1.11, 21.5], [-10.1, 6.08, 21.47], [-9.31, 1.31, 21.5], [-12.67, 5.93, 21.43], [-0.31, 4.36, 22.96], [-10.21, 2.76, 23.38], [-9.32, 5.11, 23.6], [-12.69, 2.26, 23.59], [-10.24, 6.11, 44.33], [-3.47, 4.45, 44.33], [-5.43, 5.48, 43.35], [-12.19, 5.07, 43.36], [-9.4, 6.69, 43.14], [-2.63, 3.86, 43.14], [-2.7, 2.2, 42.95], [-9.46, 1.17, 42.95], [-11.55, 2.94, 42.71], [-4.79, 0.43, 42.72], [-7.84, 6.35, 42.82], [-1.08, 4.2, 42.82], [-0.25, 1.83, 41.85], [-7.01, 1.53, 41.85], [-3.58, 1.17, 41.99], [-10.34, 2.19, 41.99], [-3.48, 4.44, 41.76], [-10.24, 6.1, 41.76], [-6.05, 4.1, 41.24], [-12.81, 6.44, 41.24], [-2.45, 0.39, 41.14], [-9.21, 2.97, 41.13], [-11.16, 1.24, 40.87], [-4.4, 2.11, 40.87], [-4.56, 3.76, 40.7], [-11.33, 6.79, 40.71], [-8.27, 5.11, 40.45], [-1.51, 5.44, 40.45], [-0.73, 2.84, 39.77], [-7.48, 0.5, 39.79], [-4.03, 4.09, 39.25], [-10.79, 6.45, 39.25], [-9.82, 1.76, 38.7], [-3.04, 1.6, 38.7], [-13.53, 3.18, 38.4], [-6.77, 0.18, 38.4], [-6.88, 5.71, 38.21], [-0.14, 4.84, 38.22], [-2.08, 6.59, 38.08], [-8.84, 3.95, 38.07], [-12.02, 2.82, 38.03], [-5.27, 0.59, 38.03], [-4.36, 5.27, 37.19], [-11.12, 5.27, 37.19], [-7.74, 4.69, 37.19], [-0.98, 5.86, 37.19], [-7.75, 0.83, 37.2], [-0.97, 2.54, 37.18], [-10.22, 0.54, 36.35], [-3.45, 2.77, 36.36], [-6.63, 3.96, 36.3], [-13.39, 6.6, 36.31], [-1.84, 4.84, 36.18], [-8.58, 5.71, 36.17], [-8.71, 0.18, 35.99], [-1.95, 3.18, 35.98], [-12.42, 1.6, 35.68], [-5.68, 1.77, 35.68], [-4.78, 6.41, 35.06], [-11.52, 4.09, 35.09], [-7.96, 0.54, 34.62], [-1.22, 2.86, 34.6], [-0.32, 5.35, 34.0], [-7.07, 5.19, 34.0], [-4.04, 6.78, 33.69], [-10.8, 3.78, 33.7], [-10.91, 2.12, 33.5], [-4.17, 1.25, 33.52], [-6.11, 3.0, 33.38], [-12.87, 0.36, 33.37], [-2.52, 6.42, 33.33], [-9.29, 4.18, 33.32], [-8.39, 1.68, 32.49], [-1.63, 1.68, 32.49], [-11.76, 1.1, 32.49], [-5.01, 2.26, 32.49], [-11.78, 4.42, 32.5], [-4.99, 6.13, 32.48], [-0.73, 4.13, 31.65], [-7.48, 6.36, 31.65], [-10.66, 0.37, 31.6], [-3.9, 3.0, 31.61], [-5.86, 1.25, 31.48], [-12.61, 2.12, 31.47], [-12.73, 3.77, 31.28], [-5.97, 6.77, 31.28], [-2.93, 5.2, 30.96], [-9.68, 5.35, 30.98], [-8.71, 2.84, 30.44], [-2.0, 0.58, 30.38], [-12.0, 4.13, 29.92], [-5.25, 6.44, 29.9], [-4.44, 1.84, 29.24], [-11.22, 1.5, 29.27], [-8.14, 3.18, 29.0], [-1.41, 0.2, 28.95], [-1.61, 5.75, 28.81], [-8.33, 4.82, 28.83], [-10.26, 6.56, 28.53], [-3.53, 4.01, 28.49], [-6.65, 2.85, 28.47], [-13.42, 0.5, 28.45], [-12.48, 5.16, 27.85], [-5.73, 5.39, 27.83], [-2.38, 4.79, 27.67], [-9.14, 5.76, 27.7], [-2.43, 0.89, 27.82], [-9.2, 2.47, 27.93], [-4.92, 0.59, 26.96], [-11.69, 2.76, 27.05], [-1.15, 4.05, 26.98], [-7.92, 6.48, 26.96], [-10.0, 4.7, 26.77], [-3.21, 5.85, 26.7], [-3.39, 0.31, 26.55], [-10.15, 3.05, 26.66], [-7.26, 1.44, 26.28], [-0.46, 1.93, 26.27], [-2.71, 1.0, 25.29], [-9.46, 2.35, 25.41]], "largest_force_eV_per_A": 0.05}, "run_times": ["structure search with the learned potential PET-MAD and D3 (192 atoms): 645 s on 16 vCPUs (AMD EPYC).", "r²SCAN+rVV10 potentials and edges of a bulk crystal in our DFT code, 2 runs (4 to 30 atoms): 5 to 16 s each on 16 vCPUs (AMD EPYC, Intel Xeon).", "HSE06 band edges of a bulk crystal in our DFT code (4 atoms): 23 s on 16 vCPUs (Intel Xeon).", "HSE06 band edges of a bulk crystal in our DFT code (30 atoms): 9 s on 60 vCPUs (AMD EPYC).", "r²SCAN+rVV10 relaxation of a slab in our DFT code, 3 runs (72 to 192 atoms): 29 to 527 s each on 16 vCPUs (AMD EPYC, Intel Xeon).", "r²SCAN+rVV10 single point of a slab in our DFT code, 3 runs (72 to 192 atoms): 38 to 294 s each on 16 vCPUs (AMD EPYC)."]}